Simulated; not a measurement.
{"property": "cleavage", "host": "ZnTe", "host_structure": "zinc-blende", "plane": "(1 0 0)", "series": ["The cleavage of zinc-blende ZnTe", "The cleavage of zinc-blende crystals on (1 0 0)"], "definition": "The work of separation is the energy to part the crystal at a cut, per unit area, and so is the sum of the two new faces' energies. The rigid one moves the two sides apart with no atom relaxed, and the traction is its slope with the opening. The cut is the one with the lowest relaxed work that was found in the plane's own cell, and the lowest work also counts any wider cell that was searched. Griffith's toughness is the stress intensity at which a sharp mode-I crack on this plane releases the lowest work, by anisotropic elasticity in plane strain. It is given as a range over the directions of the crack's front. It leaves out lattice trapping and plastic flow, so a ductile metal's real toughness is far higher. The z axis is the plane's normal, so a slab's upper face is (1 0 0).", "method": "r²SCAN in VASP 6.6.1 (a patched build), on 12 atoms that are 18.3 Å thick, in a cell of 4.32 × 4.32 Å, with about 12.5 Å of vacuum once they're apart. The learned potential PET-MAD ranked 1 cut of the plane's own cell, and searched the lowest for other forms, in 58 relaxations from shakes and bursts of heat. It searched 3 doubled cells and the 2×2 one likewise, for reconstructions and stepped cuts, in 6298 more. r²SCAN then relaxed the starts that are listed, and every value and structure here is DFT's. No atom was added or removed, and a reconstruction of a longer period would be missed. Proposed forms in which a layer peels off were left out, since in a metastable crystal they begin another phase. So were clean faces on which the search's heat or hard shakes had put an atom on another element's site, or sunk one metal below another, which takes diffusion. The slab's middle, with 4 of its atoms, was held as in the crystal. The rest was relaxed on 32 k-points, and the energy is on 72 k-points, with Gaussian smearing of 0.1 eV and, where its faces differ, a dipole correction. A relaxation had that only if the slab has a gap and its two vacuum levels differ by over 1 eV. The closed cell has the same points in the plane, and its cut was opened by lengthening its third vector, with fewer points along that as it opens. All values are from plane waves to 600 eV and the PAW datasets Zn_GW and Te (but Te_GW in HSE06). Stresses were corrected for the basis's Pulay stress. Moments, parallel on each face, were tried on the atoms that lose bonds, in the rigid cut and in any low slab with a gap under 0.6 eV. A magnetic state is given if it's over 4 meV lower, so where moments are just setting in, a traction can be too high by a few per cent of the peak. PBEsol and r²SCAN+rVV10 repeated the key energies, and the traction at r²SCAN's peak, as single points on its structures, strained to their own lattices, but for r²SCAN+rVV10, which is on r²SCAN's. HSE06 repeated the relaxed work on the unstrained structures and 16 k-points, with r²SCAN's change to the finer mesh added. The other functionals had the starting moments of r²SCAN's magnetic states, and tried no others. Bader's charges are from critic2. Neighbours are listed out to 3.23 Å, or to 1.22 times the nearest one's distance if that is more, and gaps are those on the k-mesh. There is no spin–orbit coupling, zero-point motion or temperature.", "known_errors": "On the cases calculated so far, the main method missed its check against published measurements, most of them taken from abstracts or at second hand: Griffith's toughness was off by 31% (0.18 MPa√m) at the median of 37 measured planes of brittle crystals, and too low in 25, and the order was right in 92% of the pairs whose measurements differ by over 30%. The plane of lowest toughness was one that is seen to cleave most readily in 36 of 47 crystals. In a sample of planes, a finer k-mesh or a thicker slab moved the work by under 1%, but by 3% where a face reconstructs deeply. Single points in a second code, our DFT code, on the same structures gave most works within 2%, and all within about 4%. With dispersion a slab still attracts its images: twice the vacuum raised such functionals' works by up to 0.013 J/m², which is 3% of a layered crystal's. A harder search of the wider cells was then added wherever a wider form competes, except in metallic elements, but such a plane may have a still lower one. The traction is that of the cut of the lowest rigid work, and on the learned potential another cut's peak is over 10% lower in 4% of planes.", "doubts": ["Some of these results are doubtful; see the notes after them."], "rigid_work_of_separation_J_per_m2": {"r2SCAN": 2.75, "PBEsol": 2.72, "r2SCAN+rVV10": 2.98}, "relaxed_work_of_separation_J_per_m2": {"r2SCAN": 2.46, "PBEsol": 2.2, "r2SCAN+rVV10": 2.65, "HSE06": 2.55}, "relaxed_work_of_separation_in_a_wider_cell_J_per_m2": {"r2SCAN": 0.912, "PBEsol": 0.923, "r2SCAN+rVV10": 1.129, "HSE06": 0.826}, "agreement_on_the_lowest_work": "The methods span 0.303 J/m², or 32% of their mean size.", "peak_traction_GPa": {"r2SCAN": 16.1, "PBEsol": 15.7, "r2SCAN+rVV10": 16.7}, "agreement_on_the_traction": "The methods span 1 GPa, or 6% of their mean size.", "opening_at_the_peak_r2SCAN_ang": 0.97, "Griffith_toughness_r2SCAN_MPa_sqrt_m": [0.245, 0.251], "stiffness_along_the_normal_r2SCAN_GPa": 72, "cut": {"bonds_broken_in_the_cell": "2 Zn–Te of 2.65 Å", "outermost_atoms": "1 Zn on the upper face and 1 Te on the lower", "gap_between_its_atomic_planes_ang": 1.53, "bonds_broken_per_nm2": 10.7, "rigid_work_per_broken_bond_r2SCAN_eV": 1.6}, "perfect_crystal_r2SCAN": {"space_group": "F-43m (216)", "conventional_cell_to_which_the_indices_refer": {"a_ang": 6.116}, "gap_eV": 1.78, "atoms": [{"element": "Te", "neighbours_ang": "4 Zn at 2.648", "bader_charge_e": -0.59}, {"element": "Zn", "neighbours_ang": "4 Te at 2.648", "bader_charge_e": 0.59}]}, "rigid_opening_r2SCAN": {"columns": ["opening_ang", "energy_J_per_m2", "traction_GPa", "gap_eV", "largest_moment_muB"], "rows": ["0 | 0.0 | -0.03 | 1.78 | –", "0.15 | 0.04 | 5.03 | 1.69 | –", "0.3 | 0.148 | 9.06 | 1.55 | –", "0.45 | 0.309 | 12.0 | 1.36 | –", "0.6 | 0.508 | 14.3 | 1.12 | –", "0.8 | 0.811 | 15.9 | 0.75 | –", "0.97 | 1.083 | 16.1 | 0.38 | –", "1.05 | 1.213 | 16.1 | 0.22 | –", "1.4 | 1.75 | 13.9 | 0.0 | –", "1.9 | 2.268 | 7.14 | 0.0 | 0.18", "2.6 | 2.553 | 2.3 | 0.0 | 0.2", "3.6 | 2.671 | 0.57 | 0.0 | 0.22", "apart | 2.746 | – | 0.0 | 0.23"]}, "starts_on_the_coarser_mesh_r2SCAN": [{"start": "the rigid cut", "work_J_per_m2": 2.83}, {"start": "the potential's lowest", "work_J_per_m2": 2.46, "ended": "as the one given"}, {"start": "a trial of moments", "work_J_per_m2": 2.71}, {"start": "a shake of the best", "work_J_per_m2": 2.46}, {"start": "the potential's lowest", "cells": 2, "cut": "another, which is stepped", "work_J_per_m2": 0.91, "ended": "as the one given"}, {"start": "the potential's lowest", "cells": 2, "cut": "another, which is stepped", "work_J_per_m2": 1.2}, {"start": "the potential's lowest", "cells": 2, "work_J_per_m2": 1.45}, {"start": "a shake of the best", "cells": 2, "cut": "another, which is stepped", "work_J_per_m2": 0.91}], "relaxed_slab_r2SCAN": {"slab_gap_eV": 0.0, "work_function_eV": {"upper_face": 4.02, "lower_face": 6.26}, "outermost_atoms_of_the_upper_face": [{"element": "Te", "depth_ang": 0.0, "moved_outwards_ang": 0.31, "moved_sideways_ang": 0.06, "neighbours_ang": "1 Zn at 2.710, 1 Zn at 2.775, 1 Zn at 2.787, 1 Zn at 2.862", "bader_charge_e": -0.55}, {"element": "Zn", "depth_ang": 0.07, "moved_outwards_ang": -1.29, "moved_sideways_ang": 1.7, "neighbours_ang": "1 Zn at 2.771, 1 Te at 2.775, 1 Te at 2.787, 1 Zn at 2.803, 1 Te at 3.286, 1 Te at 3.360, 1 Te at 3.370", "bader_charge_e": 0.33}, {"element": "Zn", "depth_ang": 1.76, "moved_outwards_ang": 0.09, "moved_sideways_ang": 0.05, "neighbours_ang": "2 Te at 2.674, 1 Te at 2.710, 1 Zn at 2.771, 1 Zn at 2.803, 1 Te at 2.862", "bader_charge_e": 0.53}], "outermost_atoms_of_the_lower_face": [{"element": "Te", "depth_ang": 0.0, "moved_outwards_ang": 0.01, "moved_sideways_ang": 0.0, "neighbours_ang": "2 Zn at 2.613", "bader_charge_e": -0.34}, {"element": "Zn", "depth_ang": 1.47, "moved_outwards_ang": 0.08, "moved_sideways_ang": 0.0, "neighbours_ang": "2 Te at 2.613, 2 Te at 2.695", "bader_charge_e": 0.56}], "structure": {"cell_ang": [[4.325, 0.0, 0.0], [0.0, 4.325, 0.0], [0.0, 0.0, 29.3]], "atoms_ang": ["Te -2.161 0.000 6.235", "Zn 2.162 2.163 7.702", "Te -0.001 2.161 9.311", "Zn 4.324 4.323 10.786", "Te 2.162 4.325 12.366", "Zn 6.487 6.487 13.895", "Te 4.325 6.487 15.424", "Zn 8.649 8.649 16.953", "Te 6.485 8.650 18.527", "Zn 10.862 10.812 20.098", "Te 8.601 10.783 21.854", "Zn 14.673 12.953 21.780"]}}, "slab_in_the_wider_cell_r2SCAN": {"cell": "6.12 × 6.12 Å", "sort": "a stepped cut, which shares the atoms otherwise between the sides", "slab_gap_eV": 2.18, "ionisation_energy_of_the_highest_filled_level_which_may_be_a_surface_state_eV": 5.32, "outermost_atoms_of_either_face": [{"element": "Zn", "depth_ang": 0.0, "neighbours_ang": "2 Te at 2.438", "bader_charge_e": 0.48}, {"element": "Te", "depth_ang": 0.1, "neighbours_ang": "1 Zn at 2.438, 2 Zn at 2.697", "bader_charge_e": -0.51}, {"element": "Zn", "depth_ang": 1.69, "neighbours_ang": "2 Te at 2.661, 2 Te at 2.697", "bader_charge_e": 0.57}], "structure": {"cell_ang": [[4.325, -4.325, 0.0], [4.325, 4.325, 0.0], [0.0, 0.0, 30.8]], "atoms_ang": ["Te -4.599 -2.162 7.701", "Te 0.274 -2.162 7.701", "Zn -2.163 -2.162 7.600", "Zn 0.000 -4.324 9.289", "Te -6.487 -4.342 10.840", "Te -2.163 -4.305 10.840", "Zn -4.325 -4.324 9.289", "Zn -2.163 -6.486 12.355", "Te -8.650 -6.486 13.895", "Te -4.325 -6.486 13.895", "Zn -6.487 -6.486 12.376", "Zn -4.325 -8.648 15.424", "Te -10.812 -8.648 16.953", "Te -6.487 -8.648 16.953", "Zn -8.650 -8.648 15.424", "Zn -6.487 -10.811 18.472", "Te -12.993 -10.811 20.008", "Te -8.631 -10.811 20.008", "Zn -10.812 -10.811 18.494", "Zn -8.650 -12.973 21.559", "Te -15.137 -13.247 23.147", "Te -10.812 -12.699 23.147", "Zn -12.974 -12.973 21.559", "Zn -10.812 -15.135 23.248"]}}, "notes_on_the_results": {"doubts": ["The narrow slab relaxed without the dipole correction, though its faces' levels differ by 2.2 eV. With it its ions would move a little, and those levels with them.", "Even in the plane's own cell, the clean faces are a reconstruction that the search found, and which may need heat to form. Relaxed as they were cut, their work without spin is 0.38 J/m², or 15%, higher.", "The cut's two faces differ, and charge or a field can pass between them through so thin a slab. The work may then depend on its thickness. The rigid cut has no gap, as is usual for a polar cut, whose work may be much lower with a stepped cut in a larger cell than was searched."]}, "run_times": ["r²SCAN relaxation of the crystal, in VASP (2 atoms): 253 s on 16 vCPUs (AMD EPYC).", "a search of cuts and their faces on the learned potential PET-MAD (12 atoms): 110 s on 16 vCPUs (Intel Xeon).", "r²SCAN relaxation of a slab, in VASP, 9 runs (12 to 24 atoms): 386 to 2,069 s each on 16 vCPUs (AMD EPYC, Intel Xeon).", "r²SCAN trial of moments, in VASP, 2 runs (12 atoms): 483 to 828 s each on 16 vCPUs (AMD EPYC).", "r²SCAN relaxation of a slab, from a shake, in VASP, 2 runs (12 to 24 atoms): 1,072 to 3,427 s each on 16 vCPUs (AMD EPYC, Intel Xeon).", "r²SCAN single point of the closed cell, in VASP, 2 runs (12 atoms): 46 to 170 s each on 16 vCPUs (AMD EPYC).", "r²SCAN single point of a slab, in VASP, 7 runs (12 to 24 atoms): 137 to 1,281 s each on 16 vCPUs (AMD EPYC).", "r²SCAN single point of a partly opened cut, in VASP, 11 runs (12 atoms): 206 to 973 s each on 16 vCPUs (AMD EPYC, Intel Xeon).", "PBEsol relaxation of the crystal, in VASP (2 atoms): 38 s on 16 vCPUs (AMD EPYC).", "PBEsol single point of the closed cell, in VASP (12 atoms): 88 s on 16 vCPUs (AMD EPYC).", "PBEsol single point of a slab, in VASP, 4 runs (12 to 24 atoms): 248 to 625 s each on 16 vCPUs (AMD EPYC, Intel Xeon).", "PBEsol single point of a partly opened cut, in VASP (12 atoms): 100 s on 16 vCPUs (Intel Xeon).", "r²SCAN+rVV10 single point of the closed cell, in VASP (12 atoms): 119 s on 16 vCPUs (Intel Xeon).", "r²SCAN+rVV10 single point of a slab, in VASP, 4 runs (12 to 24 atoms): 404 to 1,482 s each on 16 vCPUs (AMD EPYC).", "r²SCAN+rVV10 single point of a partly opened cut, in VASP (12 atoms): 383 s on 16 vCPUs (AMD EPYC).", "HSE06 single point of the closed cell, in VASP (12 atoms): 965 s on 32 vCPUs (AMD EPYC).", "HSE06 single point of a slab, in VASP, 3 runs (12 to 24 atoms): 2,196 to 5,882 s each on 32 vCPUs (AMD EPYC, Intel Xeon).", "a search of faces in a wider cell on the learned potential PET-MAD, 11 runs (24 to 48 atoms): 591 to 8,091 s each on 16 vCPUs (AMD EPYC, Intel Xeon).", "r²SCAN phonons and stiffness of the unstrained crystal, in VASP (32 atoms): 2,783 s on 32 vCPUs (Intel Xeon)."]}